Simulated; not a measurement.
{"series": "Adsorption of compounds of Al on Ge(100)-(2×1), with one OH and one H on each dimer, and every OH on the same side of the row, beyond DFT", "what_changes": "the ligands", "about": "These values are gathered from the members' own records, and the series may have further members that aren't given here. A pair of members is compared in the methods that have both. The methods disagree on it if two put it in opposite orders, each by more than any stated margin, and it's otherwise too close to tell if one is within that margin. Signs are counted likewise. A percentage is null where the mean size is within the margin. Agreement between methods doesn't show that they're right.", "quantities": [{"quantity": "adsorption energy, in eV", "methods_and_checks": ["Plane-wave PAW DFT, with one adsorbate in a periodic slab's cell. A learned potential proposed the poses, r²SCAN+rVV10 relaxed the best, and the other functionals took its lowest structure, which they relaxed again on metals and left as it was elsewhere, so another form may be lower in them. Each value is for the lowest structure found in which the adsorbate stays whole, counted from the clean slab and the free adsorbate, and is negative for binding. A member that reacted in every start, or in effect in its lowest structure, is missing. Reactions weren't searched for and no barrier was calculated, so a member with no remark on a lower product may be only metastable too. Members can also differ in their cell, as each one's coverage shows, and unlike surfaces in their slab's thickness and in how fully they're ended. The methods beyond DFT are single points on r²SCAN+rVV10's structures. The RPA takes the whole slab and PBEsol's orbitals, and rSE adds renormalised single excitations. A CCSD(T)-corrected value is RPA+rSE's on the slab, or failing that r²SCAN+rVV10's, plus CCSD(T)'s difference from it on a capped cluster."], "members": [{"member": "AlCl3", "note": "0.8 per nm²; Al bonded to the surface's O at 1.81 Å, hydrogen-bonded; counted from the monomer, though its vapour can be largely dimers; in r²SCAN+rVV10 its class is unchecked against measurements; in RPA+rSE its class is unchecked against measurements", "RPA+rSE": -2.33, "RPA": -2.19, "r²SCAN+rVV10": -2.37, "rev-vdW-DF2": -2.2, "RPBE-D3": -2.03, "HSE06-D3": -2.43, "ωB97M-V": -2.42}, {"member": "AlMe2Cl", "note": "0.8 per nm²; Al bonded to the surface's O at 1.87 Å, hydrogen-bonded; counted from the monomer, though its vapour can be largely dimers; in r²SCAN+rVV10 its class is unchecked against measurements; in RPA+rSE its class is unchecked against measurements", "RPA+rSE": -1.9, "RPA": -1.73, "r²SCAN+rVV10": -1.92, "rev-vdW-DF2": -1.76, "RPBE-D3": -1.6, "HSE06-D3": -1.94, "ωB97M-V": -1.95}, {"member": "AlMe3", "note": "0.8 per nm²; Al bonded to the surface's O at 1.92 Å; counted from the monomer, though its vapour can be largely dimers; the search also met a lower product of a reaction, at -2.70 eV in r²SCAN+rVV10; in r²SCAN+rVV10 its class is unchecked against measurements; in RPA+rSE its class is unchecked against measurements", "RPA+rSE": -1.51, "RPA": -1.33, "r²SCAN+rVV10": -1.53, "rev-vdW-DF2": -1.36, "RPBE-D3": -1.24, "HSE06-D3": -1.53, "ωB97M-V": -1.55}], "agreement": {"margin": 0.05, "all methods": {"on_each_member's_sign": {"agree": 3, "disagree": 0}, "on_each_pair's_order": {"agree": 3, "disagree": 0}}, "RPA against RPA+rSE": {"on_each_member's_sign": {"agree": 3, "disagree": 0}, "on_each_pair's_order": {"agree": 3, "disagree": 0}, "mean_difference": 0.163, "mean_absolute_difference_as_percent_of_the_mean_size": 8.5, "mean_absolute_difference_in_changes_between_members_as_percent_of_their_mean_size": 4.9}, "r²SCAN+rVV10 against RPA+rSE": {"on_each_member's_sign": {"agree": 3, "disagree": 0}, "on_each_pair's_order": {"agree": 3, "disagree": 0}, "mean_difference": -0.0267, "mean_absolute_difference_as_percent_of_the_mean_size": 1.4, "mean_absolute_difference_in_changes_between_members_as_percent_of_their_mean_size": 2.4}, "rev-vdW-DF2 against RPA+rSE": {"on_each_member's_sign": {"agree": 3, "disagree": 0}, "on_each_pair's_order": {"agree": 3, "disagree": 0}, "mean_difference": 0.14, "mean_absolute_difference_as_percent_of_the_mean_size": 7.3, "mean_absolute_difference_in_changes_between_members_as_percent_of_their_mean_size": 2.4}, "RPBE-D3 against RPA+rSE": {"on_each_member's_sign": {"agree": 3, "disagree": 0}, "on_each_pair's_order": {"agree": 3, "disagree": 0}, "mean_difference": 0.29, "mean_absolute_difference_as_percent_of_the_mean_size": 15.2, "mean_absolute_difference_in_changes_between_members_as_percent_of_their_mean_size": 3.7}, "HSE06-D3 against RPA+rSE": {"on_each_member's_sign": {"agree": 3, "disagree": 0}, "on_each_pair's_order": {"agree": 3, "disagree": 0}, "mean_difference": -0.0533, "mean_absolute_difference_as_percent_of_the_mean_size": 2.8, "mean_absolute_difference_in_changes_between_members_as_percent_of_their_mean_size": 9.8}, "ωB97M-V against RPA+rSE": {"on_each_member's_sign": {"agree": 3, "disagree": 0}, "on_each_pair's_order": {"agree": 3, "disagree": 0}, "mean_difference": -0.06, "mean_absolute_difference_as_percent_of_the_mean_size": 3.1, "mean_absolute_difference_in_changes_between_members_as_percent_of_their_mean_size": 6.1}}}]}